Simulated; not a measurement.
{"series": "Paramagnetic pairs with Si on a site of In in bixbyite In₂O₃, at the charge +2", "what_changes": "its partner (a small v is a vacancy)", "about": "These values are gathered from the members' own records, and the series may have further members that aren't given here. A pair of members is compared in the methods that have both. The methods disagree on it if two put it in opposite orders, each by more than any stated margin, and it's otherwise too close to tell if one is within that margin. Signs are counted likewise. A percentage is null where the mean size is within the margin. Agreement between methods doesn't show that they're right.", "quantities": [{"quantity": "the principal hyperfine coupling of ¹¹⁵In, for the shell and along the axis where it's largest in HSE06, in MHz", "methods_and_checks": ["These are calculated by DFT in VASP, in HSE06, a dielectric-dependent PBE0, r²SCAN and PBEsol, all at HSE06's static structure, with no spin–orbit coupling. Even in the hybrids, a small isotropic part can be off by tens of per cent or more for that reason, as each record's tests on radicals show. Each cell has one k-point. For the same spin density a coupling goes as 1/S. Against measured couplings, HSE06's median error in size was 7% for nuclei other than transition-metal guests' own, which passed our check, and 39% for those, which missed it: d³ and d⁵ ions were too small, and the d⁷ and d⁸ ions of Co, Ni and Cu too large."], "members": [{"member": "Mo_In, S = 1", "note": "on site 2 of In's 2 kinds (6 O at a mean 2.19 Å in the crystal) and site 2 of In's 2 kinds (6 O at a mean 2.19 Å in the crystal). In PBEsol this coupling differs between the one k-point and a mesh by 12% of the larger.", "HSE06": 159.0, "DD-PBE0": 163.0, "r²SCAN": 246.0, "PBEsol": 318.0}, {"member": "O_i, S = 1/2", "note": "on site 2 of In's 2 kinds (6 O at a mean 2.19 Å in the crystal)", "HSE06": -31.4, "DD-PBE0": -31.1, "r²SCAN": -36.6, "PBEsol": -27.2}], "agreement": {"margin": 1.0, "all methods": {"on_each_member's_sign": {"agree": 2, "disagree": 0}, "on_each_pair's_order": {"agree": 1, "disagree": 0}}, "DD-PBE0 against HSE06": {"on_each_member's_sign": {"agree": 2, "disagree": 0}, "on_each_pair's_order": {"agree": 1, "disagree": 0}, "mean_difference": 2.15, "mean_absolute_difference_as_percent_of_the_mean_size": 2.3, "mean_absolute_difference_in_changes_between_members_as_percent_of_their_mean_size": 1.9}, "r²SCAN against HSE06": {"on_each_member's_sign": {"agree": 2, "disagree": 0}, "on_each_pair's_order": {"agree": 1, "disagree": 0}, "mean_difference": 40.9, "mean_absolute_difference_as_percent_of_the_mean_size": 48.4, "mean_absolute_difference_in_changes_between_members_as_percent_of_their_mean_size": 48.4}, "PBEsol against HSE06": {"on_each_member's_sign": {"agree": 2, "disagree": 0}, "on_each_pair's_order": {"agree": 1, "disagree": 0}, "mean_difference": 81.6, "mean_absolute_difference_as_percent_of_the_mean_size": 85.7, "mean_absolute_difference_in_changes_between_members_as_percent_of_their_mean_size": 81.3}}}, {"quantity": "the principal hyperfine coupling of ¹⁷O, for the shell and along the axis where it's largest in HSE06, in MHz", "methods_and_checks": ["These are calculated by DFT in VASP, in HSE06, a dielectric-dependent PBE0, r²SCAN and PBEsol, all at HSE06's static structure, with no spin–orbit coupling. Even in the hybrids, a small isotropic part can be off by tens of per cent or more for that reason, as each record's tests on radicals show. Each cell has one k-point. For the same spin density a coupling goes as 1/S. Against measured couplings, HSE06's median error in size was 7% for nuclei other than transition-metal guests' own, which passed our check, and 39% for those, which missed it: d³ and d⁵ ions were too small, and the d⁷ and d⁸ ions of Co, Ni and Cu too large."], "members": [{"member": "Mo_In, S = 1", "note": "on site 2 of In's 2 kinds (6 O at a mean 2.19 Å in the crystal) and site 2 of In's 2 kinds (6 O at a mean 2.19 Å in the crystal)", "HSE06": -9.98, "DD-PBE0": -9.99, "r²SCAN": -12.5, "PBEsol": -7.94}, {"member": "O_i, S = 1/2", "note": "on site 2 of In's 2 kinds (6 O at a mean 2.19 Å in the crystal)", "HSE06": -238.0, "DD-PBE0": -234.0, "r²SCAN": -235.0, "PBEsol": -170.0}], "agreement": {"margin": 1.0, "all methods": {"on_each_member's_sign": {"agree": 2, "disagree": 0}, "on_each_pair's_order": {"agree": 1, "disagree": 0}}, "DD-PBE0 against HSE06": {"on_each_member's_sign": {"agree": 2, "disagree": 0}, "on_each_pair's_order": {"agree": 1, "disagree": 0}, "mean_difference": 2.0, "mean_absolute_difference_as_percent_of_the_mean_size": 1.6, "mean_absolute_difference_in_changes_between_members_as_percent_of_their_mean_size": 1.8}, "r²SCAN against HSE06": {"on_each_member's_sign": {"agree": 2, "disagree": 0}, "on_each_pair's_order": {"agree": 1, "disagree": 0}, "mean_difference": 0.24, "mean_absolute_difference_as_percent_of_the_mean_size": 2.2, "mean_absolute_difference_in_changes_between_members_as_percent_of_their_mean_size": 2.4}, "PBEsol against HSE06": {"on_each_member's_sign": {"agree": 2, "disagree": 0}, "on_each_pair's_order": {"agree": 1, "disagree": 0}, "mean_difference": 35.0, "mean_absolute_difference_as_percent_of_the_mean_size": 28.2, "mean_absolute_difference_in_changes_between_members_as_percent_of_their_mean_size": 28.9}}}]}